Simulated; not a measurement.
{"title": "Al dissolved in Ti₃SiC₂", "series": ["Al in conducting carbides, between the sites", "Al in conducting carbides, on a metal's site", "Al in conducting carbides, on a non-metal's site", "Guests in Ti₃SiC₂, between the sites", "Guests in Ti₃SiC₂, on the C site", "Guests in Ti₃SiC₂, on the Si site", "Guests in Ti₃SiC₂, on the Ti site"], "method": "Plane-wave PAW DFT in our DFT code, in a neutral periodic cell of the ideal crystal, of fixed size, at 0 K, with no zero-point energy or spin–orbit coupling. The learned potential PET-OMat-S 1.0 proposed starting structures, and gives none of the values. r²SCAN relaxed them with quicker settings: a 2×2×2 k-mesh, a smearing of 0.2 eV, coarser grids, larger cores for a host's late metals, and plane waves that fade out around 390 eV. r²SCAN's energies are single points at those structures, on a 6×6×4 mesh (interpolated from a coarser one) with that cutoff at 390 eV and a search for lower electronic and magnetic states, and are extrapolated from a smearing of 0.1 eV to none. PBEsol, RPBE and optB86b-vdW gave single points on the coarse mesh, with spin only where r²SCAN has moments and with those structures stretched to each one's own lattice, and take r²SCAN's correction for the mesh.", "definitions": "A solution energy is that of putting one guest atom in the crystal, and is positive where that costs energy. The guest comes from face-centred cubic Al. A removed host atom joins its own pure element (hexagonal close-packed Ti; diamond-cubic Si; diamond), so energies for different sites aren't for one equilibrium. A relaxation volume is by how much the defect would swell the crystal at a fixed shape (which the bulk modulus also assumes), from the cell's pressure. The strain energy is roughly what that swelling would take off the solution energy, and hasn't been taken off.", "known_errors": "These solution energies haven't been checked against measurements. In tests, a final mesh 1.6 times as dense moved 9 solution energies by 0.03 eV on average (0.9% of their size, and 0.06 eV at most). Cells of twice the size moved 15 solution energies by 0.05 eV on average (1.4% of their size, and 0.19 eV at most). VASP in our DFT code's place moved 9 solution energies by 0.01 eV on average (0.3% of their size, and 0.03 eV at most).", "doubts": ["Some of these results are doubtful; see the notes after them."], "host": {"name": "Ti₃SiC₂", "structure": "layered MAX phase", "space_group": "P6_3/mmc (194)", "r²SCAN lattice constants, Å": [3.067, 3.067, 17.681], "r²SCAN bulk modulus, GPa": 193, "supercell": "192 sites, at least 12.27 Å from their images", "formation energy, eV per atom": {"r²SCAN": -0.97, "PBEsol": -0.93, "RPBE": -0.86, "optB86b-vdW": -0.93}, "r²SCAN mean Bader charges, e": {"Ti": 1.62, "Si": -1.04, "C": -1.92}}, "sites": {"on the Ti site": {"solution energy, eV": {"against pure Ti": {"r²SCAN": 2.33, "PBEsol": 2.35, "RPBE": 2.21, "optB86b-vdW": 2.27}}, "agreement": "r²SCAN, PBEsol, RPBE and optB86b-vdW put it from 2.21 to 2.35 eV, a spread of 6% of r²SCAN's value.", "in r²SCAN": {"guest's nearest atoms' distances, Å": {"C": [2.04, 2.04, 2.05]}, "guest's Bader charge, e": 2.3, "guest's Bader volume, Å³": 4.5, "guest's moment, μB": 0.0, "relaxation volume, Å³": -0.3, "those distances in the perfect crystal, Å": {"C": [2.09, 2.09, 2.09], "Si": [2.7, 2.7, 2.7]}, "guest's distance from the site, Å": 0.12, "largest move of a host atom, Å": 0.08, "strain energy of the fixed cell, eV": 0.0, "atoms around the guest (x y z from it, Å)": "C 0.00 -1.79 0.99; C 1.55 0.89 0.99; C -1.55 0.89 0.99; Si 0.00 1.69 -2.16; Si -1.47 -0.85 -2.16; Si 1.48 -0.86 -2.17; Ti -1.53 -0.88 2.27; Ti 0.00 1.77 2.27; Ti 1.53 -0.88 2.27; Ti 3.05 0.00 -0.12; Ti 1.52 -2.64 -0.12; Ti -1.52 -2.64 -0.12; Ti 1.53 2.64 -0.12; Ti -3.05 0.01 -0.12; Ti -1.53 2.64 -0.12", "each Wyckoff site's energy over the lowest, with the quicker settings, eV": [["2a", 0.63], ["4f", 0.0]]}}, "on the Si site": {"solution energy, eV": {"against pure Si": {"r²SCAN": 0.24, "PBEsol": 0.51, "RPBE": 0.27, "optB86b-vdW": 0.36}}, "agreement": "r²SCAN, PBEsol, RPBE and optB86b-vdW put it from 0.24 to 0.51 eV, a spread of 112% of r²SCAN's value.", "in r²SCAN": {"guest's nearest atoms' distances, Å": {"Ti": [2.74, 2.74, 2.74, 2.74, 2.74, 2.74], "Si": [2.98, 2.98, 2.98, 2.98, 2.99, 2.99]}, "guest's Bader charge, e": -0.26, "guest's Bader volume, Å³": 17.1, "guest's moment, μB": 0.0, "relaxation volume, Å³": 3.4, "those distances in the perfect crystal, Å": {"Ti": [2.7, 2.7, 2.7, 2.7, 2.7, 2.7], "Si": [3.07, 3.07, 3.07, 3.07, 3.07, 3.07]}, "guest's distance from the site, Å": 0.0, "largest move of a host atom, Å": 0.09, "strain energy of the fixed cell, eV": 0.0, "atoms around the guest (x y z from it, Å)": "Ti -1.53 0.89 2.09; Ti -1.53 0.89 -2.09; Ti 0.01 -1.77 2.09; Ti 0.00 -1.77 -2.09; Ti 1.54 0.89 -2.09; Ti 1.54 0.89 2.09; Si -1.46 -2.59 0.00; Si 1.51 2.56 0.00; Si -2.98 0.03 0.00; Si -1.52 2.57 0.00; Si 1.48 -2.60 0.00; Si 2.99 0.03 0.00"}}, "on the C site": {"solution energy, eV": {"against pure C": {"r²SCAN": 5.88, "PBEsol": 5.57, "RPBE": 5.38, "optB86b-vdW": 5.5}}, "agreement": "r²SCAN, PBEsol, RPBE and optB86b-vdW put it from 5.38 to 5.88 eV, a spread of 9% of r²SCAN's value.", "in r²SCAN": {"guest's nearest atoms' distances, Å": {"Ti": [2.33, 2.34, 2.34, 2.41, 2.41, 2.41]}, "guest's Bader charge, e": -0.24, "guest's Bader volume, Å³": 14.5, "guest's moment, μB": 0.0, "relaxation volume, Å³": 14.2, "those distances in the perfect crystal, Å": {"Ti": [2.09, 2.09, 2.09, 2.19, 2.19, 2.19]}, "guest's distance from the site, Å": 0.13, "largest move of a host atom, Å": 0.32, "strain energy of the fixed cell, eV": 0.05, "atoms around the guest (x y z from it, Å)": "Ti 1.74 -1.01 -1.18; Ti 0.00 2.02 -1.18; Ti -1.74 -1.01 -1.18; Ti -1.65 0.95 1.48; Ti 0.00 -1.90 1.48; Ti 1.65 0.95 1.48; C -3.10 -0.01 0.11; C -1.54 2.69 0.11; C 1.56 -2.68 0.11; C 3.10 -0.01 0.11; C -1.55 -2.68 0.11; C 1.54 2.69 0.11; C -1.54 -0.89 2.69; C 0.00 1.78 2.69; C 1.55 -0.89 2.70"}}, "added, as an interstitial": {"solution energy, eV": {"r²SCAN": 1.43, "PBEsol": 1.52, "RPBE": 1.47, "optB86b-vdW": 1.62}, "agreement": "r²SCAN, PBEsol, RPBE and optB86b-vdW put it from 1.43 to 1.62 eV, a spread of 13% of r²SCAN's value.", "in r²SCAN": {"form": "The guest is on a site of Si, 0.37 Å from its centre. Empty or shared site: Si (3.4 Å from the guest). An atom of Si (2.5 Å from the guest) lies off the sites, 2.35 Å from an atom of Si. An atom of Si (3.7 Å from the guest) lies off the sites, 2.34 Å from an atom of Si.", "guest's nearest atoms' distances, Å": {"Si": [2.49, 2.73, 2.82, 2.89], "Ti": [2.6, 2.6, 2.75, 2.75, 2.91, 2.91]}, "guest's Bader charge, e": 0.12, "guest's Bader volume, Å³": 14.7, "guest's moment, μB": 0.0, "relaxation volume, Å³": 12.4, "atoms around the guest (x y z from it, Å)": "Si 1.82 -1.69 0.00; Ti -1.37 0.61 2.12; Ti -1.37 0.61 -2.12; Si -1.39 2.35 0.00; Ti 1.76 0.56 2.04; Ti 1.76 0.56 -2.04; Si -2.81 -0.23 0.00; Si 1.73 2.31 0.00; Ti 0.20 -2.07 2.03; Ti 0.20 -2.07 -2.03; Si -1.68 -2.90 0.00; Si 3.47 0.02 0.00", "strain energy of the fixed cell, eV": 0.04}}}, "notes_on_the_results": {"doubts": ["With the quicker settings r²SCAN also found a structure 0.19 eV under the lowest interstitial, in which the defect has come apart or disordered the host. It isn't counted."]}, "run_times": ["r²SCAN relaxation of the perfect supercell, in our DFT code (192 atoms): 189 s on 16 vCPUs (AMD EPYC).", "r²SCAN single points at the full cutoff, on the fine mesh with a search for lower electronic states, and on the coarse mesh, in our DFT code, 8 runs (192 to 193 atoms): 672 to 1,438 s each on 32 vCPUs (AMD EPYC, AMD EPYC 9755, Intel Xeon).", "single points in PBEsol, RPBE, optB86b-vdW, in our DFT code, 5 runs (192 to 193 atoms): 349 to 4,461 s each on 8 vCPUs (AMD EPYC, Intel Xeon).", "relaxations of a reference crystal or molecule in each functional, in our DFT code, 10 runs (1 to 12 atoms): 4 to 38 s each on 8 vCPUs (AMD EPYC, Intel Xeon).", "a search for single sites' forms with the learned potential PET-OMat-S 1.0, which only proposes structures, 3 runs (192 atoms): 108 to 281 s each on 4 vCPUs (AMD EPYC).", "r²SCAN relaxations of one site, in our DFT code, 3 runs (192 atoms): 299 to 571 s each on 8 vCPUs (AMD EPYC).", "a search for forms and paths with the learned potential PET-OMat-S 1.0, which only proposes structures, 2 runs (193 atoms): 3,341 to 4,266 s each on 8 vCPUs (AMD EPYC).", "a stretch of the search for the lowest path, which is many r²SCAN relaxations and elastic bands, in our DFT code, 8 runs (193 atoms): 4 to 3,902 s each on 16 vCPUs (AMD EPYC, Intel Xeon).", "single points in HSE06, in our DFT code (193 atoms): 3,678 s on 32 vCPUs (AMD EPYC 9755)."]}